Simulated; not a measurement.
{"material": "I4₁/amd YSi₂(001) on I-42d AgGaTe₂(103)", "family": "metals on semiconductors and insulators", "design": {"substrate": "AgGaTe2", "film": "YSi2", "fit": 1}, "method": "One abrupt interface between two stoichiometric slabs in vacuum, at 0 K, with the film strained to the substrate. Each crystal was relaxed beforehand in r²SCAN+rVV10 in VASP. The learned potential PET-MAD ranked its faces and endings, and with D3 chose the arrangement, and but for a ferromagnet set the film's thinning and inner displacements and each slab's far face, which DFT holds as they are. r²SCAN+rVV10 in our DFT code (PAW, 480 eV, dipole correction) relaxed up to 6 Å on each side of the interface, and the same atoms of each slab alone, for up to three pairs of endings. The values are those of the pair with the highest work of separation less what its two cuts cost in the potential. Band edges are those of the unstrained bulk crystals in HSE06, plus any spin–orbit shift from r²SCAN in VASP, lined up by the atoms' potentials in each slab's middle, and followed to the interface along any field there.", "check_against_measurements": {"summary": "The barriers were compared with published measurements on 249 pairs, whatever face was measured and with a pair's two barriers related by its measured gap, and were 0.45 eV off for electrons and 0.53 for holes (root mean square), with the largest misses on wide gaps. Their differences between two substrates under one metal beat predicting none, though for electrons only narrowly without the gaps of over 5 eV, but those between two metals on one substrate didn't: they were 0.44 eV off against 0.38, though 70% of those measured at 0.2 eV or more had the right sign. The works were compared with those of 62 pairs, mostly from liquid drops on ceramics or glass and then raised by 28% (the median by which the solid metals' calculated surface energies exceed their liquids' measured surface tensions), and were 0.76 J/m² too high on average, most of all on nitrides, SiC and diamond, and their differences were worse than predicting none (1.04 against 0.54 J/m²). The dipole is unchecked. Where two metals' barriers were calculated to differ by 0.65 eV or more, the measured difference was typically a third of that, so a ranking of metals is the calculation's, and may not hold in real contacts. The 25 electron barriers that were calculated at 0.6 eV or less, with 1.5 eV or more for holes, were 0.5 eV too low on average. About a fifth of the library was added after this comparison: most of its magnets, ordered alloys and semimetals, every crystal of over 24 atoms, and those with Pr, Nd or a noble gas. Eleven electron barriers with those metals, seven of them Cr's, were then 0.77 eV off, or 0.43 without Cr on BN, which was 2.2 eV too low. Three more were stopped unfinished.", "properties": {"electron barrier": {"bar": "missed, with an error in a change of substrate of 0.63 eV, against a bar of 0.40 and 1.31 for predicting no change", "least_change_taken_as_resolved": "0.65 eV"}, "hole barrier": {"bar": "missed, with an error in a change of substrate of 0.80 eV, against a bar of 0.40 and 1.71 for predicting no change", "least_change_taken_as_resolved": "0.8 eV"}}, "failed": {"a barrier's change between two metals on one substrate": "an error of 0.44 eV, against a bar of 0.40 and 0.38 for predicting no change", "work of separation": "an error in a change of 1.04 J/m², against a bar of 0.45 and 0.54 for predicting no change"}}, "warnings": ["Nothing tests whether the two crystals would react, or whether this interface could be grown. Other faces, endings or oxygen contents can give very different values."], "caution": "Some of these results are doubtful; see the notes after them.", "substrate": {"formula": "AgGaTe2", "space_group": "I-42d", "lattice_lengths_A": [6.32, 6.32, 12.068], "face": "(103)", "cells_in_the_ending": 1, "outer_planes_before_relaxing": "Te, Ga at 0.5 Å, Te at 0.9 Å, Ga at 1.3 Å", "hse06_gap_eV": 1.06, "spin_orbit_coupling_included": true, "bare_ionisation_energy_eV": 5.61, "bare_electron_affinity_eV": 4.55}, "film": {"formula": "YSi2", "space_group": "I4_1/amd", "lattice_lengths_A": [3.953, 3.953, 14.593], "face": "(001)", "cells_in_the_ending": 1, "outer_planes_before_relaxing": "Si, Y at 1.2 Å, Si at 2.4 Å", "bare_work_function_eV": 4.55}, "fit": "9 cells of YSi₂(001) on 2 of AgGaTe₂(103), with [010] along [3-1-1], in 142.0 Å² and 220 atoms; the film is strained by +3.4% and −2.3% in the plane and −0.5% along its normal", "values": {"electron_barrier_eV": 0.53, "hole_barrier_eV": 0.53, "work_of_separation_J_per_m2": 0.83, "shortest_distance_across_A": 2.42, "interface_dipole_eV": -0.54}, "standard_errors": {"electron_barrier_eV": 0.06, "hole_barrier_eV": 0.06, "interface_dipole_eV": 0.1}, "definitions": {"electron_barrier_eV": "The substrate's conduction edge less the Fermi level.", "hole_barrier_eV": "The Fermi level less the substrate's valence edge.", "work_of_separation_J_per_m2": "The energy to part the interface into two relaxed slabs, with the film still strained.", "shortest_distance_across_A": "The shortest distance between an atom of the substrate and one of the film.", "interface_dipole_eV": "How far joining raises the film's levels against the substrate's, from where a common vacuum level puts them.", "standard_errors": "Rough allowances for tied endings, a field in a slab or charge in r²SCAN's bands. They aren't statistical, and leave out the method's own error."}, "search": ["the learned potential PET-MAD, with D3's dispersion, relaxed 32 placings of 2 pairs of endings, and has a work of separation of 0.83 J/m² for this one", "AgGaTe₂ ends, before relaxing and in one cell of its face, in Te, Ga at 0.5 Å, Te at 0.9 Å, Ga at 1.3 Å", "YSi₂ ends, before relaxing and in one cell of its face, in Si, Y at 1.2 Å, Si at 2.4 Å"], "other_endings": ["in the same DFT with AgGaTe₂ ending in Ag, Te at 0.4 Å, Ag at 0.8 Å, Te at 1.2 Å, which ranks 0.00 J/m² behind: electron barrier 0.66 eV, hole barrier 0.40 eV, dipole −0.34 eV and work of separation 0.83 J/m²", "another pair of endings ties with the first, in this ranking or in the potential's alone, so its values could have come first"], "bonding": "shortest distance across 2.42 Å (Si–Ga, the film's atom first); contacts within 1.17 times their covalent radii and 0.7 Å of both atoms' shortest: Si–Ga 4.9 per nm² at 2.42–2.56 Å, Si–Te 2.8 per nm² at 2.50–2.68 Å, Si–Ag 1.4 per nm² at 2.55–2.80 Å, Y–Ga 2.1 per nm² at 3.06–3.18 Å, Y–Te 4.2 per nm² at 3.12–3.33 Å", "structure": {"cell_A": [[3.16, 11.237, 0.0], [-12.639, 0.0, 0.0], [0.0, 0.0, 50.4]], "symbols": "Ag Te Ag Te Ga Te Ga Te Ag Te Ag Te Ga Te Ga Te Ag Te Ag Te Ga Te Ga Te Ag Te Ag Te Ga Te Ga Te Ag Te Ag Te Ga Te Ga Te Ag Te Ag Te Ga Te Ga Te Ag Te Ag Te Ga Te Ga Te Ag Te Ag Te Ga Te Ga Te Ag Te Ag Te Ga Te Ga Te Ag Te Ag Te Ga Te Ga Te Ag Te Ag Te Ga Te Ga Te Ag Te Ag Te Ga Te Ga Te Ag Te Ag Te Ga Te Ga Te Ag Te Ag Te Ga Te Ga Te Si Y Si Si Y Si Si Y Si Si Y Si Si Y Si Si Y Si Si Y Si Si Y Si Si Y Si Si Y Si Si Y Si Si Y Si Si Y Si Si Y Si Si Y Si Si Y Si Si Y Si Si Y Si Si Y Si Si Y Si Si Y Si Si Y Si Si Y Si Si Y Si Si Y Si Si Y Si Si Y Si Si Y Si Si Y Si Si Y Si Si Y Si Si Y Si Si Y Si Si Y Si Si Y Si Si Y Si", "substrate_atoms": 112, "positions_from_the_learned_potential_A": [[-3.35, 5.35, 7.49], [-5.3, 3.82, 6.66], [-3.76, 1.89, 7.9], [-7.99, 10.64, 7.25], [-6.75, 9.0, 8.65], [-7.69, 6.57, 8.78], [-6.24, 4.32, 9.0], [-1.56, 2.29, 9.53], [-6.01, 0.14, 9.66], [-4.8, 9.31, 10.33], [-3.27, 7.04, 10.79], [-4.75, 4.75, 11.14], [-3.11, 2.73, 11.6], [-4.63, 0.63, 12.04], [-6.32, 9.72, 12.46], [-7.9, 7.67, 12.94], [-6.32, 5.43, 13.31], [-1.69, 3.29, 13.73], [-6.32, 1.15, 14.16], [-4.74, 10.15, 14.52], [-3.16, 8.1, 15.0], [-4.63, 5.96, 15.43], [-3.16, 3.81, 15.85], [-4.74, 1.77, 16.34], [-6.32, 10.77, 16.7], [-8.01, 8.62, 17.13], [-6.32, 6.48, 17.55], [-1.58, 4.24, 17.91], [-6.32, 2.19, 18.4], [-1.47, 0.05, 18.82], [-3.16, 9.15, 19.25], [-4.74, 7.1, 19.73], [-3.16, 4.86, 20.1], [-4.85, 2.72, 20.52], [-3.16, 0.57, 20.94], [-7.9, 9.57, 21.31], [-6.32, 7.53, 21.79], [-7.79, 5.38, 22.22], [-6.32, 3.24, 22.64], [-1.58, 1.19, 23.12], [-3.16, 10.19, 23.49], [-4.85, 8.05, 23.91], [-3.16, 5.91, 24.34], [-4.7, 3.63, 24.75], [-3.15, 1.55, 25.19], [-7.85, 10.79, 25.63], [-6.41, 8.62, 26.02], [-7.77, 6.41, 26.47], [-5.94, 4.43, 27.13], [-1.81, 2.02, 27.43], [-6.26, 0.21, 27.87], [-4.28, 8.95, 27.53], [-2.17, 6.79, 29.4], [-4.34, 5.07, 29.45], [-3.4, 2.48, 29.54], [-0.73, 10.14, 29.53], [-9.66, 5.35, 7.49], [1.01, 3.82, 6.66], [-10.08, 1.89, 7.9], [-1.67, 10.64, 7.25], [-0.43, 9.0, 8.65], [-1.37, 6.57, 8.78], [0.08, 4.32, 9.0], [-7.88, 2.29, 9.53], [-12.33, 0.14, 9.66], [1.52, 9.31, 10.33], [-9.59, 7.04, 10.79], [-11.07, 4.75, 11.14], [-9.43, 2.73, 11.6], [-10.95, 0.63, 12.04], [0.0, 9.72, 12.46], [-1.58, 7.67, 12.94], [0.0, 5.43, 13.31], [-8.01, 3.29, 13.73], [0.0, 1.15, 14.16], [1.58, 10.15, 14.52], [-9.48, 8.1, 15.0], [-10.95, 5.96, 15.43], [-9.48, 3.81, 15.85], [-11.06, 1.77, 16.34], [0.0, 10.77, 16.7], [-1.69, 8.62, 17.13], [0.0, 6.48, 17.55], [-7.9, 4.24, 17.91], [0.0, 2.19, 18.4], [-7.79, 0.05, 18.82], [-9.48, 9.15, 19.25], [1.58, 7.1, 19.73], [-9.48, 4.86, 20.1], [-11.17, 2.72, 20.52], [-9.48, 0.57, 20.94], [-1.58, 9.57, 21.31], [0.0, 7.53, 21.79], [-1.47, 5.38, 22.22], [0.0, 3.24, 22.64], [-7.9, 1.19, 23.12], [-9.48, 10.19, 23.49], [1.47, 8.05, 23.91], [-9.48, 5.91, 24.34], [-11.08, 3.69, 24.67], [-9.49, 1.65, 25.15], [-1.48, 10.68, 25.63], [-0.04, 8.48, 26.01], [-1.64, 6.52, 26.75], [-0.3, 4.15, 26.62], [-7.9, 2.31, 27.17], [-9.48, 11.23, 27.9], [1.77, 8.8, 27.87], [-9.47, 6.66, 28.5], [-11.09, 4.47, 28.64], [-9.04, 2.94, 29.44], [-7.42, 10.25, 29.67], [-9.4, 2.78, 43.74], [-10.8, 5.27, 42.67], [-9.4, 2.78, 41.45], [-11.33, 3.4, 40.26], [-8.87, 4.65, 39.04], [-11.32, 3.4, 37.95], [-10.8, 5.27, 36.66], [-9.39, 2.78, 35.57], [-10.87, 5.21, 34.32], [-8.84, 4.56, 33.27], [-11.48, 3.57, 31.77], [-1.21, 2.13, 30.83], [-0.63, 4.03, 43.74], [-2.03, 6.52, 42.67], [-0.62, 4.03, 41.45], [-2.55, 4.65, 40.26], [-0.09, 5.9, 39.04], [-2.55, 4.65, 37.95], [-2.02, 6.52, 36.66], [-0.64, 4.04, 35.57], [-2.11, 6.57, 34.37], [-0.23, 5.91, 33.2], [-2.57, 4.62, 32.06], [-5.76, 1.81, 29.78], [-4.49, 5.27, 43.74], [-5.89, 7.77, 42.67], [-4.48, 5.28, 41.45], [-6.41, 5.9, 40.26], [-3.95, 7.15, 39.04], [-6.41, 5.9, 37.95], [-5.89, 7.77, 36.66], [-4.48, 5.29, 35.55], [-5.95, 7.79, 34.28], [-3.93, 7.23, 33.07], [-6.15, 5.8, 32.03], [-8.66, 4.83, 30.98], [-7.3, 10.27, 43.74], [-11.86, 1.53, 42.67], [-7.29, 10.27, 41.45], [-9.22, 10.89, 40.26], [-9.92, 0.9, 39.04], [-9.22, 10.89, 37.95], [-11.85, 1.53, 36.66], [-7.29, 10.28, 35.55], [-11.88, 1.62, 34.32], [-9.93, 1.0, 33.17], [-9.23, 10.99, 32.06], [1.28, 9.45, 30.95], [-1.68, 0.28, 43.74], [-3.08, 2.78, 42.67], [-1.67, 0.28, 41.45], [-3.6, 0.9, 40.26], [-1.14, 2.15, 39.04], [-3.6, 0.9, 37.95], [-3.08, 2.78, 36.66], [-1.67, 0.28, 35.57], [-3.11, 2.76, 34.36], [-1.19, 2.21, 33.17], [-3.58, 0.8, 32.05], [-3.11, 10.87, 30.69], [-5.54, 1.53, 43.74], [-6.94, 4.03, 42.67], [-5.53, 1.53, 41.45], [-7.46, 2.15, 40.26], [-5.0, 3.4, 39.04], [-7.46, 2.15, 37.95], [-6.94, 4.03, 36.66], [-5.53, 1.5, 35.54], [-6.84, 3.99, 34.35], [-4.96, 3.31, 33.07], [-7.41, 2.15, 32.07], [-9.93, 1.13, 30.84], [-8.35, 6.52, 43.74], [-9.75, 9.02, 42.67], [-8.34, 6.52, 41.45], [-10.27, 7.14, 40.26], [-7.81, 8.39, 39.04], [-10.27, 7.15, 37.95], [-9.75, 9.02, 36.66], [-8.34, 6.52, 35.49], [-9.61, 8.96, 34.28], [-7.84, 8.26, 32.75], [-10.42, 7.06, 32.16], [-0.21, 5.97, 30.85], [0.43, 7.77, 43.74], [-0.97, 10.27, 42.67], [0.44, 7.77, 41.45], [-1.5, 8.39, 40.26], [0.96, 9.64, 39.04], [-1.49, 8.4, 37.95], [-0.97, 10.27, 36.66], [0.44, 7.77, 35.57], [-0.99, 10.25, 34.35], [0.98, 9.65, 33.26], [-1.46, 8.42, 32.01], [-4.06, 8.39, 30.02], [-3.43, 9.02, 43.74], [-7.99, 0.28, 42.67], [-3.43, 9.02, 41.45], [-5.36, 9.64, 40.26], [-2.9, 10.89, 39.04], [-5.35, 9.64, 37.95], [-7.99, 0.28, 36.66], [-3.45, 9.03, 35.53], [-7.98, 0.31, 34.33], [-2.91, 10.86, 33.12], [-5.45, 9.74, 32.1], [-8.07, 7.05, 30.42]], "relaxed_positions_A": [[-3.35, 5.35, 7.49], [-5.3, 3.82, 6.66], [-3.76, 1.89, 7.9], [-7.99, 10.64, 7.25], [-6.75, 9.0, 8.65], [-7.69, 6.57, 8.78], [-6.24, 4.32, 9.0], [-1.56, 2.29, 9.53], [-6.01, 0.14, 9.66], [-4.8, 9.31, 10.33], [-3.27, 7.04, 10.79], [-4.75, 4.75, 11.14], [-3.11, 2.73, 11.6], [-4.63, 0.63, 12.04], [-6.32, 9.72, 12.46], [-7.9, 7.67, 12.94], [-6.32, 5.43, 13.31], [-1.69, 3.29, 13.73], [-6.32, 1.15, 14.16], [-4.74, 10.15, 14.52], [-3.16, 8.1, 15.0], [-4.63, 5.96, 15.43], [-3.16, 3.81, 15.85], [-4.74, 1.77, 16.34], [-6.32, 10.77, 16.7], [-8.01, 8.62, 17.13], [-6.32, 6.48, 17.55], [-1.58, 4.24, 17.91], [-6.32, 2.19, 18.4], [-1.47, 0.05, 18.82], [-3.16, 9.15, 19.25], [-4.74, 7.1, 19.73], [-3.16, 4.86, 20.1], [-4.85, 2.72, 20.52], [-3.16, 0.57, 20.94], [-7.9, 9.57, 21.31], [-6.32, 7.53, 21.79], [-7.79, 5.38, 22.22], [-6.32, 3.24, 22.64], [-1.58, 1.19, 23.12], [-3.16, 10.19, 23.49], [-4.85, 8.05, 23.91], [-3.16, 5.91, 24.34], [-4.69, 3.63, 24.74], [-3.16, 1.53, 25.18], [-7.85, 10.8, 25.63], [-6.41, 8.63, 26.03], [-7.76, 6.41, 26.44], [-5.88, 4.49, 27.15], [-1.83, 2.03, 27.4], [-6.32, 0.22, 27.94], [-4.28, 8.91, 27.53], [-2.08, 6.83, 29.42], [-4.33, 5.09, 29.5], [-3.37, 2.43, 29.55], [-0.79, 10.18, 29.55], [-9.66, 5.35, 7.49], [1.01, 3.82, 6.66], [-10.08, 1.89, 7.9], [-1.67, 10.64, 7.25], [-0.43, 9.0, 8.65], [-1.37, 6.57, 8.78], [0.08, 4.32, 9.0], [-7.88, 2.29, 9.53], [-12.33, 0.14, 9.66], [1.52, 9.31, 10.33], [-9.59, 7.04, 10.79], [-11.07, 4.75, 11.14], [-9.43, 2.73, 11.6], [-10.95, 0.63, 12.04], [0.0, 9.72, 12.46], [-1.58, 7.67, 12.94], [0.0, 5.43, 13.31], [-8.01, 3.29, 13.73], [0.0, 1.15, 14.16], [1.58, 10.15, 14.52], [-9.48, 8.1, 15.0], [-10.95, 5.96, 15.43], [-9.48, 3.81, 15.85], [-11.06, 1.77, 16.34], [0.0, 10.77, 16.7], [-1.69, 8.62, 17.13], [0.0, 6.48, 17.55], [-7.9, 4.24, 17.91], [0.0, 2.19, 18.4], [-7.79, 0.05, 18.82], [-9.48, 9.15, 19.25], [1.58, 7.1, 19.73], [-9.48, 4.86, 20.1], [-11.17, 2.72, 20.52], [-9.48, 0.57, 20.94], [-1.58, 9.57, 21.31], [0.0, 7.53, 21.79], [-1.47, 5.38, 22.22], [0.0, 3.24, 22.64], [-7.9, 1.19, 23.12], [-9.48, 10.19, 23.49], [1.47, 8.05, 23.91], [-9.48, 5.91, 24.34], [-11.07, 3.68, 24.66], [-9.49, 1.65, 25.16], [-1.5, 10.67, 25.65], [-0.05, 8.46, 26.01], [-1.62, 6.5, 26.75], [-0.28, 4.15, 26.61], [-7.86, 2.33, 27.11], [-9.5, 11.25, 27.9], [1.77, 8.79, 27.85], [-9.5, 6.64, 28.46], [-11.01, 4.38, 28.63], [-8.91, 2.89, 29.46], [-7.42, 10.27, 29.63], [-9.41, 2.8, 43.77], [-10.81, 5.3, 42.7], [-9.41, 2.8, 41.48], [-11.34, 3.42, 40.28], [-8.88, 4.67, 39.06], [-11.33, 3.43, 37.98], [-10.81, 5.3, 36.69], [-9.41, 2.81, 35.54], [-10.89, 5.23, 34.33], [-8.84, 4.63, 33.3], [-11.43, 3.55, 31.83], [-1.18, 2.13, 30.84], [-0.64, 4.05, 43.77], [-2.04, 6.55, 42.7], [-0.63, 4.05, 41.48], [-2.56, 4.67, 40.28], [-0.1, 5.92, 39.06], [-2.56, 4.67, 37.98], [-2.03, 6.55, 36.69], [-0.64, 4.05, 35.57], [-2.12, 6.59, 34.38], [-0.21, 5.94, 33.21], [-2.55, 4.64, 32.11], [-5.77, 1.86, 29.82], [-4.5, 5.3, 43.77], [-5.9, 7.8, 42.7], [-4.49, 5.3, 41.48], [-6.42, 5.92, 40.28], [-3.96, 7.17, 39.06], [-6.42, 5.92, 37.98], [-5.9, 7.8, 36.69], [-4.49, 5.32, 35.56], [-6.01, 7.84, 34.24], [-3.96, 7.23, 33.09], [-6.17, 5.81, 32.08], [-8.68, 4.82, 31.01], [-7.31, 10.29, 43.77], [-11.87, 1.55, 42.7], [-7.3, 10.29, 41.48], [-9.23, 10.91, 40.28], [-9.93, 0.93, 39.06], [-9.23, 10.92, 37.98], [-11.86, 1.55, 36.69], [-7.3, 10.3, 35.57], [-11.87, 1.63, 34.32], [-9.93, 0.98, 33.16], [-9.23, 10.99, 32.07], [1.25, 9.47, 30.95], [-1.69, 0.3, 43.77], [-3.09, 2.8, 42.7], [-1.68, 0.31, 41.48], [-3.61, 0.93, 40.28], [-1.15, 2.18, 39.06], [-3.61, 0.93, 37.98], [-3.09, 2.8, 36.69], [-1.67, 0.32, 35.6], [-3.11, 2.8, 34.37], [-1.17, 2.21, 33.18], [-3.58, 0.82, 32.15], [-3.1, 10.91, 30.68], [-5.55, 1.55, 43.77], [-6.95, 4.05, 42.7], [-5.54, 1.55, 41.48], [-7.47, 2.17, 40.28], [-5.01, 3.42, 39.06], [-7.47, 2.18, 37.98], [-6.95, 4.05, 36.69], [-5.53, 1.51, 35.54], [-6.84, 4.0, 34.37], [-4.96, 3.34, 33.06], [-7.43, 2.17, 32.14], [-9.9, 1.12, 30.83], [-8.36, 6.55, 43.77], [-9.76, 9.04, 42.7], [-8.35, 6.55, 41.48], [-10.28, 7.17, 40.28], [-7.82, 8.42, 39.06], [-10.28, 7.17, 37.98], [-9.76, 9.04, 36.69], [-8.37, 6.56, 35.5], [-9.55, 8.99, 34.25], [-7.83, 8.25, 32.59], [-10.4, 7.09, 32.2], [-0.15, 6.0, 30.86], [0.42, 7.8, 43.77], [-0.98, 10.29, 42.7], [0.42, 7.8, 41.48], [-1.51, 8.42, 40.28], [0.95, 9.67, 39.06], [-1.5, 8.42, 37.98], [-0.98, 10.29, 36.69], [0.44, 7.77, 35.59], [-0.99, 10.25, 34.38], [1.0, 9.65, 33.28], [-1.48, 8.46, 32.08], [-4.13, 8.18, 29.99], [-3.44, 9.04, 43.77], [-8.01, 0.3, 42.7], [-3.44, 9.05, 41.48], [-5.37, 9.67, 40.28], [-2.91, 10.92, 39.06], [-5.37, 9.67, 37.98], [-8.0, 0.3, 36.69], [-3.46, 9.06, 35.58], [-7.98, 0.29, 34.34], [-2.91, 10.87, 33.16], [-5.4, 9.73, 32.07], [-8.06, 7.01, 30.37]], "largest_force_eV_per_A": 0.071}, "notes_on_the_results": {"known_limit": "The crystals have begun to react or mix, which the values include, where atoms have lost at least half of their shortest bonds to their own crystal and are bonded to the other: 2 Te of AgGaTe₂ (from Ga to Si). Against measurements of liquid metals on crystals with a gap, this method's works of separation did worse than predicting no change. They are those of ideal, clean faces, and can be many times the measured ones, above all on diamond, SiC and nitrides. Where a line on other endings gives only their values, their warnings weren't printed. Such an ending may have a field, charge in its bands, next to no gap or rearranged atoms, as about half of those in a test of junctions did. Our DFT code often warns that a k-mesh, which is shifted off Γ, lacks the crystal's symmetry. For 107 bulk crystals with that warning, the HSE06 gaps were within 0.1 eV of VASP's. Its effect on the slabs is untested.", "warnings": ["The interface has rearranged, moving an atom of Te in AgGaTe₂ by 1.9 Å and an atom of Si in YSi₂ by 2.0 Å. The work includes that, and another search could end elsewhere."]}, "run_times": ["structure search with the learned potential PET-MAD and D3 (220 atoms): 538 s on 16 vCPUs (AMD EPYC).", "r²SCAN+rVV10 potentials and edges of a bulk crystal in our DFT code (8 atoms): 8 s on 16 vCPUs (AMD EPYC).", "HSE06 band edges of a bulk crystal in our DFT code (8 atoms): 13 s on 16 vCPUs (AMD EPYC).", "r²SCAN+rVV10 relaxation of a slab in our DFT code, 5 runs (108 to 220 atoms): 69 to 928 s each on 16 vCPUs (AMD EPYC, Intel Xeon).", "r²SCAN+rVV10 single point of a slab in our DFT code, 4 runs (112 to 220 atoms): 164 to 645 s each on 60 vCPUs (AMD EPYC).", "r²SCAN+rVV10 single point of a slab in our DFT code (108 atoms): 103 s on 16 vCPUs (AMD EPYC)."]}